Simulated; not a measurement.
{"property": "segregation of a dopant, solute or vacancy to a planar fault", "host": "ZnO", "host_structure": "wurtzite", "fault": "I2 stacking fault on (0 0 0 1)", "guest": "Mn on a site of Zn, neutral", "series": ["Guests on sites of Zn at the I2 stacking fault on (0 0 0 1) in wurtzite ZnO"], "definition": "A segregation energy is that of the cell with the guest at a site, less that with it at the reference, 12.7 Å from the fault's middle. A negative one means that the fault binds the guest. The record is for this charge alone, which needn't be the stable one.", "method": "r²SCAN, with plane waves and PAW, in a fixed periodic cell of 240 sites, in which the faults lie 26 Å apart and the guest 11.2 Å from its images. The learned potential PET-MAD, which knows no charge, relaxed 24 starts, with the guest or its neighbours pushed off each site. r²SCAN relaxed every atom, from each ideal site, shaken and without symmetry. The plane waves faded out smoothly about a cutoff of 540 eV, with Gaussian smearing of 0.01 eV, and energies are taken to zero width. The k-mesh was 2×2×1, shifted off Γ. The DFT code's search for lower electronic states ran on each final structure, and included magnetic ones. HSE06 and PBEsol repeated the main sites as single points on r²SCAN's structures, at 510 and 510 eV. The structures were scaled by 0.999 for PBEsol, which brings the pure host to that functional's own volume. There is no spin–orbit coupling, and no vibration or temperature. Neighbours are listed out to 2.40 Å, or to 1.22 times the nearest one's distance if that is more.", "known_errors": "No segregation energy has been checked against a measurement. Wider or longer cells moved ten guests' energies by 0.003 eV (3%) on average, and at most by 0.019. A search with about three times the starts, and harder shakes, changed one of 32 cases drawn at random by over 0.01 eV: an interstitial H, by 0.08. None of those guests had a lone pair.", "segregation_energy_on_the_site_nearest_the_fault's_middle_eV": {"r2SCAN": -0.024, "HSE06": -0.019, "PBEsol": -0.029}, "agreement": "The methods agree on the sign. They span 0.01, or 42% of their mean size.", "sites": [{"height_ang": 0.32, "segregation_energy_eV": {"r2SCAN": -0.024, "HSE06": -0.019, "PBEsol": -0.029}, "r2SCAN": {"without_the_guest": {"stacking": "cubic", "neighbours_ang": "3 O at 1.972, 1 O at 1.982", "bader_charge_e": 1.28}, "neighbours_ang": "3 O at 2.031, 1 O at 2.044", "move_off_the_site_ang": 0.0, "bader_charge_e": 1.43, "moment_muB": 4.46, "gap_on_a_mesh_that_misses_the_band_edges_eV": 0.98}}, {"height_ang": -2.3, "segregation_energy_eV": {"r2SCAN": -0.014, "HSE06": -0.014, "PBEsol": -0.017}, "r2SCAN": {"without_the_guest": {"stacking": "cubic", "neighbours_ang": "3 O at 1.972, 1 O at 1.982", "bader_charge_e": 1.29}, "neighbours_ang": "3 O at 2.032, 1 O at 2.041", "move_off_the_site_ang": 0.0, "bader_charge_e": 1.43, "moment_muB": 4.46, "gap_on_a_mesh_that_misses_the_band_edges_eV": 0.91}}, {"height_ang": 2.93, "segregation_energy_eV": {"r2SCAN": -0.009}, "r2SCAN": {"without_the_guest": {"stacking": "hexagonal", "neighbours_ang": "3 O at 1.972, 1 O at 1.977", "bader_charge_e": 1.28}, "neighbours_ang": "3 O at 2.030, 1 O at 2.040", "move_off_the_site_ang": 0.01, "bader_charge_e": 1.43, "moment_muB": 4.46, "gap_on_a_mesh_that_misses_the_band_edges_eV": 1.02}}, {"height_ang": -4.91, "segregation_energy_eV": {"r2SCAN": 0.001}, "r2SCAN": {"without_the_guest": {"stacking": "hexagonal", "neighbours_ang": "3 O at 1.971, 1 O at 1.977", "bader_charge_e": 1.29}, "neighbours_ang": "3 O at 2.032, 1 O at 2.037", "move_off_the_site_ang": 0.0, "bader_charge_e": 1.43, "moment_muB": 4.47, "gap_on_a_mesh_that_misses_the_band_edges_eV": 0.89}}, {"height_ang": 10.75, "segregation_energy_eV": {"r2SCAN": 0.0}, "r2SCAN": {"without_the_guest": {"stacking": "hexagonal", "neighbours_ang": "3 O at 1.971, 1 O at 1.977", "bader_charge_e": 1.29}, "neighbours_ang": "3 O at 2.032, 1 O at 2.038", "move_off_the_site_ang": 0.0, "bader_charge_e": 1.43, "moment_muB": 4.47, "gap_on_a_mesh_that_misses_the_band_edges_eV": 0.97}}, {"height_ang": -12.73, "role": "the reference", "stands_at_eV": 0.0, "r2SCAN": {"without_the_guest": {"stacking": "hexagonal", "neighbours_ang": "3 O at 1.971, 1 O at 1.977", "bader_charge_e": 1.29}, "neighbours_ang": "3 O at 2.033, 1 O at 2.038", "move_off_the_site_ang": 0.0, "bader_charge_e": 1.43, "moment_muB": 4.47, "gap_on_a_mesh_that_misses_the_band_edges_eV": 0.94}}], "change_in_the_fault's_energy_for_each_percent_of_those_sites_mJ_per_m2": {"about": "It's an estimate for dilute guests spread at random, with no segregation. One part sums the energies on the 4 atomic planes of Zn nearest the fault, and is uncertain by about 0.4, from the reference alone. The other is from the fault's own stress, as each per cent changes the lattice by +0.038%, taken as alike along all axes.", "r2SCAN": -0.3, "its_parts": {"from_the_sites": -0.8, "from_the_lattice": 0.5}}, "relaxation_volume_at_the_reference_from_the_cell's_pressure_r2SCAN_ang3": 2.7, "clean_fault_r2SCAN": {"energy_mJ_per_m2": 68.4, "expansion_along_the_normal_ang": 0.025, "volume_for_each_site_ang3": 11.82}, "perfect_crystal_r2SCAN": {"space_group": "P6_3mc (186)", "unstrained_cell_to_which_the_indices_refer": {"a_ang": 3.236, "b_ang": 3.236, "c_ang": 5.212, "alpha": 90.0, "beta": 90.0, "gamma": 120.0}, "bulk_modulus_at_fixed_shape_and_sites_GPa": 150, "unstrained_gap_eV": 1.26}, "structures_r2SCAN": {"about": "The atoms are those nearest the guest, in Å from it, with z along the fault's normal.", "cell_ang": [[9.707, -5.604, 0.0], [0.0, 11.208, 0.0], [-1.618, -0.934, 26.083]], "at_a_height_of_0.32_ang": ["Mn 0.000 0.000 0.000", "O -1.667 -0.962 -0.648", "O 0.000 1.924 -0.648", "O 1.666 -0.962 -0.648", "O -0.001 0.000 2.044", "Zn -1.628 -0.940 -2.625", "Zn 0.000 1.880 -2.626", "Zn 1.628 -0.940 -2.626", "Zn 1.626 0.939 2.632", "Zn -0.001 -1.878 2.632", "Zn -1.627 0.939 2.632", "Zn 1.626 2.818 0.004", "Zn 3.253 -0.001 0.004", "Zn -1.627 -2.817 0.004", "Zn 1.627 -2.817 0.004", "Zn -3.253 -0.001 0.005", "Zn -1.626 2.818 0.004"], "at_the_reference": ["Mn 0.000 0.000 0.000", "O 1.668 -0.963 -0.650", "O -1.668 -0.963 -0.650", "O 0.000 1.926 -0.650", "O -0.001 0.000 2.038", "Zn 1.629 -0.941 -2.621", "O 0.000 0.000 -3.227", "Zn -1.630 -0.941 -2.621", "Zn -0.001 1.881 -2.622", "Zn 1.626 -0.939 2.627", "Zn -1.627 -0.939 2.627", "Zn 0.000 1.878 2.627", "Zn 1.624 2.818 0.002", "Zn 3.252 -0.002 0.002", "Zn 1.628 -2.816 0.002", "Zn -1.625 2.818 0.002", "Zn -1.628 -2.816 0.002", "Zn -3.253 -0.002 0.002"]}, "run_times": ["r²SCAN relaxation of the perfect crystal, in the DFT code (4 atoms): 13 s on 8 vCPUs (AMD EPYC).", "r²SCAN relaxation of a fault, with single points of it and of the perfect crystal, in the DFT code (20 atoms): 61 s on 16 vCPUs (AMD EPYC).", "a search of a guest's sites and forms on the learned potential PET-MAD (240 atoms): 129 s on 16 vCPUs (Intel Xeon).", "r²SCAN runs of the wide cell without a guest, in the DFT code, 2 runs (240 atoms): 18 to 207 s each on 16 vCPUs (AMD EPYC).", "r²SCAN relaxation and single point of a guest at one site, in the DFT code, 6 runs (240 atoms): 1,666 to 2,735 s each on 16 vCPUs (AMD EPYC, Intel Xeon).", "HSE06 single points on r²SCAN's structures, in the DFT code (240 atoms): 185 s on one H100.", "PBEsol search for the perfect crystal's volume, in the DFT code (4 atoms): 4 s on 8 vCPUs (AMD EPYC).", "PBEsol single points on r²SCAN's structures, in the DFT code, 3 runs (240 atoms): 375 to 619 s each on 16 vCPUs (AMD EPYC)."]}